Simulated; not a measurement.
{"series": "Wet etching by two HF, with 3 further water molecules: Si–CH₂SiH₃, with OH or F on the centre", "what_changes": "the number of F groups on the centre", "about": "These values are gathered from the members' own records, and the series may have further members that aren't given here. A pair of members is compared in the methods that have both. The methods disagree on it if two put it in opposite orders, each by more than any stated margin, and it's otherwise too close to tell if one is within that margin. Signs are counted likewise. A percentage is null where the mean size is within the margin. Agreement between methods doesn't show that they're right.", "quantities": [{"quantity": "the free-energy barrier at 25 °C, in kJ/mol, as the largest rise from the separate reactants, their complex or an intermediate", "methods_and_checks": ["Each cluster is a free molecule, whose name gives the bond that breaks after a dash, or as atoms 1 and 2 of its SMILES, and one step's rate isn't a film's etch rate. The functionals' values are def2-TZVPD single points by PySCF 2.15.1, in SMD water unless another continuum is named, on B3LYP-D4's structures, which a learned potential proposed, and with B3LYP-D4's vibrations. Any CCSD(T) is Psi4 1.11's DLPNO, with MP2's correction to the basis limit and ωB97M-V's solvation. The separate reactants are the cluster alone, and the etchant with its waters, each at 1 mol/L but for water, which is pure. Every method's barrier is along the path whose top is the lowest found by ωB97M-V, though it may start from a minimum beside that path, and every method's highest free energy is on that same path, which needn't be the lowest by the other methods. These calculations missed their check against measurements. ωB97M-V's barriers are 13 kJ/mol (17%) off on average for molecules in water, and order 49 of 53 clearly different pairs rightly, but its differences are about as far off as the measured ones are large. Against films' etch rates it's 27 kJ/mol (30%) off for Si, Ge and their compounds, and 44 (54%) too low for metals' oxides. It orders only 24 of 35 clear pairs of films rightly, and wrongly makes nitride faster than silica in dilute HF, and Ge slower than Si in H₂O₂.", "The etchant's parts start together, and the cost of bringing them together from a dilute bath is left out."], "members": [{"member": "Si(OH)₃–CH₂SiH₃", "note": "Associative. Its zero leaves out the coming together of HF and HF from a dilute bath, whose free energy is +4 kJ/mol by ωB97M-V at 1 mol/L, from three waters round each.", "ωB97M-V": 164.6, "PBE0-D3(BJ)": 162.8, "r²SCAN-D4": 147.3, "LC-ωPBE-D3(BJ)": 168.6, "ωB97M-V in C-PCM": 171.7}, {"member": "Si(OH)₂F–CH₂SiH₃", "note": "Associative. Its zero leaves out the coming together of HF and HF from a dilute bath, whose free energy is +4 kJ/mol by ωB97M-V at 1 mol/L, from three waters round each. Its record lists a doubt.", "ωB97M-V": 137.6, "PBE0-D3(BJ)": 143.8, "r²SCAN-D4": 123.0, "LC-ωPBE-D3(BJ)": 144.7, "ωB97M-V in C-PCM": 143.5}, {"member": "Si(OH)F₂–CH₂SiH₃", "note": "Associative. Its zero leaves out the coming together of HF and HF from a dilute bath, whose free energy is +4 kJ/mol by ωB97M-V at 1 mol/L, from three waters round each. Its record lists a doubt.", "ωB97M-V": 132.7, "PBE0-D3(BJ)": 143.2, "r²SCAN-D4": 120.6, "LC-ωPBE-D3(BJ)": 142.0, "CCSD(T)": 143.4, "ωB97M-V in C-PCM": 142.8}, {"member": "SiF₃–CH₂SiH₃", "note": "Associative. Its zero leaves out the coming together of HF and HF from a dilute bath, whose free energy is +4 kJ/mol by ωB97M-V at 1 mol/L, from three waters round each.", "ωB97M-V": 139.9, "PBE0-D3(BJ)": 140.7, "r²SCAN-D4": 123.5, "LC-ωPBE-D3(BJ)": 142.7, "CCSD(T)": 153.0, "ωB97M-V in C-PCM": 155.1}], "agreement": {"margin": 4.0, "all methods": {"on_each_member's_sign": {"agree": 4, "disagree": 0}, "on_each_pair's_order": {"agree": 3, "disagree": 0, "too_close_to_tell": 3}}, "PBE0-D3(BJ) against ωB97M-V": {"on_each_member's_sign": {"agree": 4, "disagree": 0}, "on_each_pair's_order": {"agree": 3, "disagree": 0, "too_close_to_tell": 3}, "mean_difference": 3.93, "mean_absolute_difference_as_percent_of_the_mean_size": 3.4, "mean_absolute_difference_in_changes_between_members_as_percent_of_their_mean_size": 43.2}, "r²SCAN-D4 against ωB97M-V": {"on_each_member's_sign": {"agree": 4, "disagree": 0}, "on_each_pair's_order": {"agree": 3, "disagree": 0, "too_close_to_tell": 3}, "mean_difference": -15.1, "mean_absolute_difference_as_percent_of_the_mean_size": 10.5, "mean_absolute_difference_in_changes_between_members_as_percent_of_their_mean_size": 17.8}, "LC-ωPBE-D3(BJ) against ωB97M-V": {"on_each_member's_sign": {"agree": 4, "disagree": 0}, "on_each_pair's_order": {"agree": 3, "disagree": 0, "too_close_to_tell": 3}, "mean_difference": 5.8, "mean_absolute_difference_as_percent_of_the_mean_size": 4.0, "mean_absolute_difference_in_changes_between_members_as_percent_of_their_mean_size": 23.1}, "ωB97M-V in C-PCM against ωB97M-V": {"on_each_member's_sign": {"agree": 4, "disagree": 0}, "on_each_pair's_order": {"agree": 4, "disagree": 0, "too_close_to_tell": 2}, "mean_difference": 9.58, "mean_absolute_difference_as_percent_of_the_mean_size": 6.7, "mean_absolute_difference_in_changes_between_members_as_percent_of_their_mean_size": 31.5}, "CCSD(T) against ωB97M-V": {"on_each_member's_sign": {"agree": 2, "disagree": 0}, "on_each_pair's_order": {"agree": 1, "disagree": 0}, "mean_difference": 11.9, "mean_absolute_difference_as_percent_of_the_mean_size": 8.7, "mean_absolute_difference_in_changes_between_members_as_percent_of_their_mean_size": 33.3}}}, {"quantity": "the path's highest free energy above the separate reactants at 25 °C, in kJ/mol", "methods_and_checks": ["Each cluster is a free molecule, whose name gives the bond that breaks after a dash, or as atoms 1 and 2 of its SMILES, and one step's rate isn't a film's etch rate. The functionals' values are def2-TZVPD single points by PySCF 2.15.1, in SMD water unless another continuum is named, on B3LYP-D4's structures, which a learned potential proposed, and with B3LYP-D4's vibrations. Any CCSD(T) is Psi4 1.11's DLPNO, with MP2's correction to the basis limit and ωB97M-V's solvation. The separate reactants are the cluster alone, and the etchant with its waters, each at 1 mol/L but for water, which is pure. Every method's barrier is along the path whose top is the lowest found by ωB97M-V, though it may start from a minimum beside that path, and every method's highest free energy is on that same path, which needn't be the lowest by the other methods. These calculations missed their check against measurements. ωB97M-V's barriers are 13 kJ/mol (17%) off on average for molecules in water, and order 49 of 53 clearly different pairs rightly, but its differences are about as far off as the measured ones are large. Against films' etch rates it's 27 kJ/mol (30%) off for Si, Ge and their compounds, and 44 (54%) too low for metals' oxides. It orders only 24 of 35 clear pairs of films rightly, and wrongly makes nitride faster than silica in dilute HF, and Ge slower than Si in H₂O₂.", "The etchant's parts start together, and the cost of bringing them together from a dilute bath is left out."], "members": [{"member": "Si(OH)₃–CH₂SiH₃", "ωB97M-V": 164.6, "PBE0-D3(BJ)": 162.8, "r²SCAN-D4": 147.3, "LC-ωPBE-D3(BJ)": 168.6, "ωB97M-V in C-PCM": 171.7}, {"member": "Si(OH)₂F–CH₂SiH₃", "ωB97M-V": 137.6, "PBE0-D3(BJ)": 143.8, "r²SCAN-D4": 123.0, "LC-ωPBE-D3(BJ)": 144.7, "ωB97M-V in C-PCM": 143.5}, {"member": "Si(OH)F₂–CH₂SiH₃", "ωB97M-V": 132.7, "PBE0-D3(BJ)": 143.2, "r²SCAN-D4": 120.6, "LC-ωPBE-D3(BJ)": 142.0, "CCSD(T)": 143.4, "ωB97M-V in C-PCM": 142.8}, {"member": "SiF₃–CH₂SiH₃", "ωB97M-V": 139.9, "PBE0-D3(BJ)": 140.7, "r²SCAN-D4": 123.5, "LC-ωPBE-D3(BJ)": 142.7, "CCSD(T)": 153.0, "ωB97M-V in C-PCM": 155.1}], "agreement": {"margin": 4.0, "all methods": {"on_each_member's_sign": {"agree": 4, "disagree": 0}, "on_each_pair's_order": {"agree": 3, "disagree": 0, "too_close_to_tell": 3}}, "PBE0-D3(BJ) against ωB97M-V": {"on_each_member's_sign": {"agree": 4, "disagree": 0}, "on_each_pair's_order": {"agree": 3, "disagree": 0, "too_close_to_tell": 3}, "mean_difference": 3.93, "mean_absolute_difference_as_percent_of_the_mean_size": 3.4, "mean_absolute_difference_in_changes_between_members_as_percent_of_their_mean_size": 43.2}, "r²SCAN-D4 against ωB97M-V": {"on_each_member's_sign": {"agree": 4, "disagree": 0}, "on_each_pair's_order": {"agree": 3, "disagree": 0, "too_close_to_tell": 3}, "mean_difference": -15.1, "mean_absolute_difference_as_percent_of_the_mean_size": 10.5, "mean_absolute_difference_in_changes_between_members_as_percent_of_their_mean_size": 17.8}, "LC-ωPBE-D3(BJ) against ωB97M-V": {"on_each_member's_sign": {"agree": 4, "disagree": 0}, "on_each_pair's_order": {"agree": 3, "disagree": 0, "too_close_to_tell": 3}, "mean_difference": 5.8, "mean_absolute_difference_as_percent_of_the_mean_size": 4.0, "mean_absolute_difference_in_changes_between_members_as_percent_of_their_mean_size": 23.1}, "ωB97M-V in C-PCM against ωB97M-V": {"on_each_member's_sign": {"agree": 4, "disagree": 0}, "on_each_pair's_order": {"agree": 4, "disagree": 0, "too_close_to_tell": 2}, "mean_difference": 9.58, "mean_absolute_difference_as_percent_of_the_mean_size": 6.7, "mean_absolute_difference_in_changes_between_members_as_percent_of_their_mean_size": 31.5}, "CCSD(T) against ωB97M-V": {"on_each_member's_sign": {"agree": 2, "disagree": 0}, "on_each_pair's_order": {"agree": 1, "disagree": 0}, "mean_difference": 11.9, "mean_absolute_difference_as_percent_of_the_mean_size": 8.7, "mean_absolute_difference_in_changes_between_members_as_percent_of_their_mean_size": 33.3}}}]}